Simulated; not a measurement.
{"formula": "Ca2PdIn", "space_group": "R3m", "property": "orbital make-up of the electronic states", "method": {"name": "r²SCAN+rVV10, with Löwdin's projections of the states", "program": "our DFT code", "known_error": "In our tests on 61 crystals, our DFT code and VASP agreed within 0.05 eV on a centre and 1 point on a share nine times in ten, but another choice of orbitals often changes a share by 10 to 60% of itself, and typically moves a centre by 0.1 eV, or by 0.3 for an early metal's d and 0.7 for a metal's p."}, "notes": ["Our DFT code projects the states on free atoms' orbitals, made orthogonal by Löwdin's method, and our own script averages over energy, so counts and shares are approximate.", "A shell's centre is the mean energy of the middle 80% of its filled states, over all its element's atoms, and its marks are the means around their 10% and 90% points. Its count includes its share of the bonds, so a formally empty shell has one too.", "Energies are from the Fermi level, and states are counted down to −12 eV, or −17 for In 5s and In 5p. A shell may have gaps between its marks, so its centre is a mean and needn't be a level. Weight in a distant band can pull a mark far out, and the centre too.", "Densities of states are of both spins, and are converged to about 5%, except beside narrow peaks and in dips. Those at the Fermi level are averaged over about 0.1 eV, so beside a steep edge they take in its tail.", "The rest of the states lies in shells that aren't named, such as most elements' outer s, or in no orbital, as between the atoms. Most metals' empty p shells aren't projected on, so their neighbours' counts and shares take in part of that weight.", "The empty d shell of Ca is projected on for the shares, and not for the counts.", "The d shell of Ca is wide enough to take in part of the neighbours' states, so its weight at the Fermi level can be too high.", "These states are calculated without spin–orbit coupling, which would split In 5p."], "caution": "The crystal's structure or ground state is in some doubt; see the notes after the results.", "values": {"filled_shells": {"Pd 4d": {"electrons_per_atom": 9.5, "centre_eV": -2.79, "lower_mark_eV": -3.4, "upper_mark_eV": -2.1}, "In 5s": {"electrons_per_atom": 1.5, "centre_eV": -5.56, "lower_mark_eV": -6.6, "upper_mark_eV": -1.7}, "In 5p": {"electrons_per_atom": 3.2, "centre_eV": -1.64, "lower_mark_eV": -3.5, "upper_mark_eV": -0.2}}, "states_at_the_fermi_level_per_eV_per_atom": 0.68, "mean_states_per_eV_per_atom_in_ranges_from_the_fermi_level": {"−1.5 to 0 eV": 0.54, "−0.3 to 0 eV": 0.79, "0 to 0.3 eV": 0.43, "0 to 1.5 eV": 0.47}, "shares_at_the_fermi_level_percent": {"In 5p": 46, "Ca 3d": 35, "Pd 4d": 11, "In 5s": 1, "the rest": 7}, "states_at_the_fermi_level_per_eV_per_atom_of_its_element": {"Ca 3d": 0.48, "Pd 4d": 0.29, "In 5s": 0.029, "In 5p": 1.26}}, "structure": {"cell": {"a": 4.814, "c": 15.476}, "sites": [["Ca", "3a", 0, 0, 0], ["Ca", "3a", 0, 0, 0.2086], ["Pd", "3a", 0, 0, 0.4257], ["In", "3a", 0, 0, 0.7665]], "relaxed_in": "r²SCAN+rVV10", "starting_structure": "a guess, made by putting other elements into a known structure and scaling its cell"}, "ground_state": {"method": "r²SCAN+rVV10", "program": "our DFT code", "energy_above_hull_meV_per_atom": 166, "magnetic_order": "none"}, "notes_on_the_results": {"notes": ["Within 1.5 eV of the Fermi level the density of states, per eV and atom and averaged over about 0.1 eV, is highest (0.93) at +0.75 eV. It stays above half of that from +0.53 to +0.97 eV. Within 1.5 eV of the Fermi level it is lowest (0.26) at +1.30 eV.", "The remaining notes are on the crystal's structure and ground state.", "The crystal's relaxation moved far from the starting structure.", "The crystal's strongest bonds, judged by their lengths, formed layers before its relaxation, and now form a three-dimensional network."]}, "run_times": {"this_property": ["Our DFT code, r²SCAN+rVV10 single point with density of states, 2 runs (4 atoms, 9×9×9 k-mesh, 16×16×16 k-mesh for the density of states): 18 to 22 s each on 16 vCPUs (AMD EPYC).", "Of these, the runs added for the analysis of the shells (methods run: r²SCAN+rVV10) used 4.8 vCPU-minutes.", "Of these, the runs added for the analysis of the Fermi level (methods run: r²SCAN+rVV10) used 5.9 vCPU-minutes.", "A calculation may also rest on runs that weren't added for it."]}}